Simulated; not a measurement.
{"series": "B at the Σ7 (321)[-111] symmetric tilt boundary of bcc metals", "what_changes": "the host", "about": "These values are gathered from the members' own records, and the series may have further members that aren't given here. A pair of members is compared in the methods that have both. The methods disagree on it if two put it in opposite orders, each by more than any stated margin, and it's otherwise too close to tell if one is within that margin. Signs are counted likewise. A percentage is null where the mean size is within the margin. Agreement between methods doesn't show that they're right.", "quantities": [{"quantity": "segregation energy, in eV: the guest's lowest form at the boundary less its lowest in the bulk, so negative where it's bound", "methods_and_checks": ["r²SCAN relaxations, from a learned potential's search, with the other methods as single points on those structures, scaled to their own lattices. They're at 0 K, with one guest in a small periodic cell. In our tests on 14 cases in metals, twice the area moved the lowest segregation energy by 0.04 eV on average (6% of the mean size, and at most 0.20 eV), and the change in the work of separation by 0.05 eV on average (5% of the mean size, and at most 0.39 eV). Harder searches on other potentials found a form over 0.05 eV lower, in the bulk or at the boundary, in none of 40 random cases, and on the faces in 1 of 40. This sort missed its lab check, of segregation energies in metals. Differences between guests' enthalpies in one metal were off by 0.43 eV, or 139% of their measured size. The median of three of our higher-energy boundaries stood for a polycrystal. Ours is the lowest site's energy at 0 K, while a measurement is made hot, and averages over many sites."], "members": [{"member": "Mo", "r²SCAN": -2.86, "PBEsol": -2.86, "RPBE": -2.6}, {"member": "W", "r²SCAN": -3.54, "PBEsol": -3.49, "RPBE": -3.22}], "agreement": {"margin": 0.05, "all methods": {"on_each_member's_sign": {"agree": 2, "disagree": 0}, "on_each_pair's_order": {"agree": 1, "disagree": 0}}, "PBEsol against r²SCAN": {"on_each_member's_sign": {"agree": 2, "disagree": 0}, "on_each_pair's_order": {"agree": 1, "disagree": 0}, "mean_difference": 0.025, "mean_absolute_difference_as_percent_of_the_mean_size": 0.8, "mean_absolute_difference_in_changes_between_members_as_percent_of_their_mean_size": 7.4}, "RPBE against r²SCAN": {"on_each_member's_sign": {"agree": 2, "disagree": 0}, "on_each_pair's_order": {"agree": 1, "disagree": 0}, "mean_difference": 0.29, "mean_absolute_difference_as_percent_of_the_mean_size": 9.1, "mean_absolute_difference_in_changes_between_members_as_percent_of_their_mean_size": 8.8}}}, {"quantity": "change in the ideal work of separation, in eV for each guest, when the boundary is parted into two free faces, with the guest in its lowest form on or just under either face", "methods_and_checks": ["r²SCAN relaxations, from a learned potential's search, with the other methods as single points on those structures, scaled to their own lattices. They're at 0 K, with one guest in a small periodic cell. In our tests on 14 cases in metals, twice the area moved the lowest segregation energy by 0.04 eV on average (6% of the mean size, and at most 0.20 eV), and the change in the work of separation by 0.05 eV on average (5% of the mean size, and at most 0.39 eV). Harder searches on other potentials found a form over 0.05 eV lower, in the bulk or at the boundary, in none of 40 random cases, and on the faces in 1 of 40. This sort passed its lab check, of the sign of a guest's effect on cohesion in metals. Most of those measurements are loose, and the size of the change is unchecked."], "members": [{"member": "Mo", "r²SCAN": 0.6, "PBEsol": 0.65, "RPBE": 0.6}, {"member": "W", "r²SCAN": 0.77, "PBEsol": 0.84, "RPBE": 0.77}], "agreement": {"margin": 0.05, "all methods": {"on_each_member's_sign": {"agree": 2, "disagree": 0}, "on_each_pair's_order": {"agree": 1, "disagree": 0}}, "PBEsol against r²SCAN": {"on_each_member's_sign": {"agree": 2, "disagree": 0}, "on_each_pair's_order": {"agree": 1, "disagree": 0}, "mean_difference": 0.06, "mean_absolute_difference_as_percent_of_the_mean_size": 8.8, "mean_absolute_difference_in_changes_between_members_as_percent_of_their_mean_size": 11.8}, "RPBE against r²SCAN": {"on_each_member's_sign": {"agree": 2, "disagree": 0}, "on_each_pair's_order": {"agree": 1, "disagree": 0}, "mean_difference": 0.0, "mean_absolute_difference_as_percent_of_the_mean_size": 0.0, "mean_absolute_difference_in_changes_between_members_as_percent_of_their_mean_size": 0.0}}}]}